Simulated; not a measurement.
{"formula": "TaNb3S6", "space_group": "P6_322", "property": "orbital make-up of the electronic states", "method": {"name": "r²SCAN, with Löwdin's projections of the states", "program": "our DFT code", "known_error": "In our tests on 61 crystals, our DFT code and VASP agreed within 0.05 eV on a centre and 1 point on a share nine times in ten, but another choice of orbitals often changes a share by 10 to 60% of itself, and typically moves a centre by 0.1 eV, or by 0.3 for an early metal's d and 0.7 for a metal's p."}, "notes": ["Our DFT code projects the states on free atoms' orbitals, made orthogonal by Löwdin's method, and our own script averages over energy, so counts and shares are approximate.", "A shell's centre is the mean energy of the middle 80% of its filled states, over all its element's atoms, and its marks are the means around their 10% and 90% points. Its count includes its share of the bonds, so a formally empty shell has one too.", "Energies are from the valence-band top, and states are counted down to −17 eV. A shell may have gaps between its marks, so its centre is a mean and needn't be a level. Weight in a distant band can pull a mark far out, and the centre too.", "The shares of the highest filled and the lowest empty state are means over any states that are degenerate with them. Those within 0.3 eV can differ, since a flatter band nearby can outweigh that state.", "The rest of the states lies in shells that aren't named, such as most elements' outer s, or in no orbital, as between the atoms. Most metals' empty p shells aren't projected on, so their neighbours' counts and shares take in part of that weight.", "These states are calculated without spin–orbit coupling, which would split Ta 5d.", "The remaining notes are on the crystal's structure and ground state.", "The magnetic orders were compared without spin–orbit coupling, which is strong on Ta, and can change which is lowest.", "r²SCAN can choose the wrong magnetic order, or give one to a crystal that really has none."], "caution": "The crystal's structure or ground state is in some doubt; see the notes after the results.", "structure": {"cell": {"a": 5.801, "c": 12.583}, "sites": [["Ta", "2c", "1/3", "2/3", 0.25], ["Nb", "2a", 0, 0, 0], ["Nb", "4f", "1/3", "2/3", 0.5028], ["S", "12i", -0.0027, 0.3315, 0.6252]], "relaxed_in": "r²SCAN", "starting_structure": "a guess, made by putting other elements into another crystal's structure, and relaxing or resizing it with learned potentials"}, "values": {"filled_shells": {"Ta 5d": {"electrons_per_atom": 3.9, "centre_eV": null, "lower_mark_eV": null, "upper_mark_eV": -0.3}, "Nb 4d": {"electrons_per_atom": 4.2, "centre_eV": -3.58, "lower_mark_eV": null, "upper_mark_eV": -1.0}, "S 3p": {"electrons_per_atom": 4.4, "centre_eV": -4.7, "lower_mark_eV": -6.7, "upper_mark_eV": -2.9}}, "shares_within_0.3_eV_of_the_valence_band_top_percent": {"Ta 5d": 54, "Nb 4d": 29, "S 3p": 12, "the rest": 5}, "shares_within_0.3_eV_of_the_conduction_band_bottom_percent": {"Nb 4d": 36, "Ta 5d": 33, "S 3p": 18, "the rest": 13}, "shares_of_the_highest_filled_state_percent": {"Nb 4d": 68, "S 3p": 26, "the rest": 6}, "shares_of_the_lowest_empty_state_percent": {"Nb 4d": 36, "Ta 5d": 32, "S 3p": 18, "the rest": 14}}, "ground_state": {"method": "r²SCAN", "program": "our DFT code", "energy_above_hull_meV_per_atom": 41, "magnetic_order": "antiferromagnetic"}, "notes_on_the_results": {"notes": ["Part of Ta 5d lies far down, among the s bands, which pull its lower mark down to −9.7 eV, and can pull its centre too, which comes out at −3.33 eV, so neither is given as a value.", "Part of Nb 4d lies far down, among the s bands, which pull its lower mark down to −9.5 eV, so that isn't given as a value.", "The remaining notes are on the crystal's structure and ground state.", "Without a U, the gap in r²SCAN of a compound with moments on an open d shell can be several times too narrow."]}, "run_times": {"this_property": ["Our DFT code, r²SCAN single point with density of states (20 atoms, 108 k-points, 605-point k-mesh for the density of states, spin-polarised): 96 s on 16 vCPUs (AMD EPYC)."]}}